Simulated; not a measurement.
{"subject": "Segregation of F to the Σ3 (112)[1-10] symmetric tilt boundary of Ta (bcc)", "series": ["Guests at the Σ3 (112)[1-10] symmetric tilt boundary of Ta (bcc), in which the guest changes", "F at the grain boundaries of Ta (bcc), in which the boundary changes", "F at the Σ3 (112)[1-10] symmetric tilt boundary of bcc metals, in which the host changes"], "method": "Plane-wave PAW r²SCAN, at a cutoff of 570 eV, with no spin–orbit coupling, zero-point energy or entropy. The periodic cell has 108 sites and one guest for every 0.80 nm² of the boundary, 9.3 Å from its images. Its size is fixed, and its second boundary, whose atoms are held, is 12.2 Å away. The learned potential PET-MAD proposed forms at the boundary from 42 starts. r²SCAN relaxed 7 of those forms, mostly the likeliest to be lowest. The perfect crystal, in a cell of 128 sites, was searched likewise. The starts had the guest both on sites and in holes, and an atom that it replaces goes to the perfect crystal. A guest beside a vacancy wasn't tried, and a large one may lie lower there. Relaxations ran to 0.015 eV/Å, looser than the program's default, on 5 k-points with a Gaussian smearing of 0.25 eV. Each energy is a single point on 30 k-points, at a smearing of 0.15 eV, with a search for lower electronic states, extrapolated to no smearing. In those the program solves a few k-points and interpolates to the rest, which isn't its default, and the search's trials take a coarser mesh. The other cells' meshes are about as dense. The other methods are such single points on r²SCAN's lowest structures, scaled to their own volume of Ta: PBEsol (510 eV, lengths × 0.9924) and RPBE (510 eV, lengths × 1.0104). Neighbours are an element's atoms up to 1.25 times as far as its nearest. A segregation energy is a form's energy less that of the guest's lowest form in the perfect crystal, so a negative one means that the boundary binds it. Whether the guest would dissolve or precipitate isn't tested.", "known_errors": "In our tests on 14 cases in metals, twice the area moved the lowest segregation energy by 0.04 eV on average (6% of the mean size, and at most 0.20 eV), and the change in the work of separation by 0.05 eV on average (5% of the mean size, and at most 0.39 eV). Harder searches on other potentials found a form over 0.05 eV lower, in the bulk or at the boundary, in none of 40 random cases, and on the faces in 1 of 40.", "lab_check": "This sort missed its lab check, of segregation energies in metals. Differences between guests' enthalpies in one metal were off by 0.43 eV, or 139% of their measured size. The median of three of our higher-energy boundaries stood for a polycrystal. Ours is the lowest site's energy at 0 K, while a measurement is made hot, and averages over many sites.", "clean_boundary": {"method": "r²SCAN", "crystal": "bcc", "sigma": 3, "disorientation_deg": 60.0, "energy_J_m2": 0.256, "excess_volume_A": 0.04, "work_of_separation_J_m2": 5.55, "roomiest_hole_radius_A": 1.9, "roomiest_hole_radius_in_the_bulk_A": 1.85, "repeat_in_coincidence_cells": 1, "found_by": "A search of 3,547 trials on interatomic potentials, ranked by the learned PET-MAD, varied the grains' slide, the boundary's number of atoms and its repeat, at the crystal's composition. r²SCAN relaxed the lowest candidates, and this is the lowest of those that ended soundly, or the simplest that ties with it."}, "in_the_perfect_crystal": [{"form": "interstitial", "r²SCAN": {"nearest_site_of_the_clean_cell_A": 1.65, "guest_to_neighbours_A": {"Ta": [2.06, 2.06, 2.39, 2.4, 2.4, 2.4]}, "guest_Voronoi_volume_A3": 11.9, "largest_move_of_the_host_A": 0.41, "guest_Bader_charge_e": -0.88}}, {"form": "in place of Ta", "r²SCAN": {"site_without_the_guest": {"neighbours": "14 Ta at a mean 3.05 Å", "Voronoi_volume_A3": 18.0}, "guest_off_that_site_A": 1.31, "guest_to_neighbours_A": {"Ta": [2.22, 2.33, 2.33, 2.33, 2.33]}, "guest_Voronoi_volume_A3": 15.7, "largest_move_of_the_host_A": 0.23, "guest_Bader_charge_e": -0.85, "above_the_lowest_eV": 1.21}}], "at_the_boundary": [{"form": "interstitial, 0.7 Å from the plane", "such_places_per_nm2": 14.95, "r²SCAN": {"nearest_site_of_the_clean_cell_A": 1.71, "guest_to_neighbours_A": {"Ta": [2.11, 2.16, 2.2, 2.36, 2.39, 2.41]}, "guest_Voronoi_volume_A3": 11.7, "largest_move_of_the_host_A": 0.41, "guest_Bader_charge_e": -0.89, "segregation_energy_eV": -0.27}}, {"form": "interstitial, 1.4 Å from the plane", "such_places_per_nm2": 29.9, "r²SCAN": {"nearest_site_of_the_clean_cell_A": 1.68, "guest_to_neighbours_A": {"Ta": [2.08, 2.08, 2.24, 2.34, 2.49, 2.54]}, "guest_Voronoi_volume_A3": 12.0, "largest_move_of_the_host_A": 0.41, "guest_Bader_charge_e": -0.88, "segregation_energy_eV": -0.1}}, {"form": "interstitial, 2.7 Å from the plane", "such_places_per_nm2": 29.9, "r²SCAN": {"nearest_site_of_the_clean_cell_A": 1.57, "guest_to_neighbours_A": {"Ta": [2.06, 2.07, 2.34, 2.41, 2.42, 2.43]}, "guest_Voronoi_volume_A3": 11.9, "largest_move_of_the_host_A": 0.49, "guest_Bader_charge_e": -0.88, "segregation_energy_eV": 0.1}}, {"form": "interstitial, 4.1 Å from the plane", "such_places_per_nm2": 29.9, "r²SCAN": {"nearest_site_of_the_clean_cell_A": 1.62, "guest_to_neighbours_A": {"Ta": [2.06, 2.06, 2.33, 2.39, 2.41, 2.44]}, "guest_Voronoi_volume_A3": 11.8, "largest_move_of_the_host_A": 0.44, "guest_Bader_charge_e": -0.88, "segregation_energy_eV": 0.12}}, {"form": "in place of Ta, 1.5 Å from the plane (the tightest site)", "such_places_per_nm2": 14.95, "r²SCAN": {"site_without_the_guest": {"neighbours": "13 Ta at a mean 3.03 Å", "Voronoi_volume_A3": 18.0}, "guest_off_that_site_A": 1.4, "guest_to_neighbours_A": {"Ta": [2.23, 2.23, 2.32, 2.38, 2.4]}, "guest_Voronoi_volume_A3": 15.7, "largest_move_of_the_host_A": 0.25, "guest_Bader_charge_e": -0.85, "segregation_energy_eV": 0.91}}], "lowest_form": {"segregation_energy_eV": {"r²SCAN": -0.27, "PBEsol": -0.3, "RPBE": -0.26}, "agreement": "The methods agree on the sign. In r²SCAN, PBEsol and RPBE the boundary binds the guest. They span 0.04 eV, or 13% of the largest."}, "structure": {"about": "The lowest form at the boundary, relaxed in r²SCAN, in Å, from the guest outwards. The boundary is normal to z.", "cell": [[9.347, 0.0, 0.0], [4.674, 8.586, 0.0], [0.0, 0.0, 24.359]], "atoms": "F 0.00 0.00 0.00; Ta -0.01 1.25 1.70; Ta -0.01 -1.51 -1.54; Ta -0.01 1.68 -1.42; Ta -0.01 -1.86 1.46; Ta 2.38 0.15 0.02; Ta -2.41 0.16 0.02; Ta 2.30 -2.71 0.00; Ta -2.32 -2.70 0.00; Ta 2.34 -0.49 -2.76; Ta -2.35 -0.49 -2.76; Ta 2.33 -0.88 2.76; Ta -2.34 -0.88 2.76; Ta 2.33 3.03 0.02; Ta -2.35 3.03 0.02; Ta -0.01 0.49 -4.06; Ta 2.37 2.00 2.77; Ta -0.01 0.08 4.16; Ta -2.39 2.00 2.77; Ta -0.01 3.96 1.41; Ta 2.32 2.38 -2.74; Ta -2.34 2.38 -2.74; Ta -0.01 -4.26 -1.37; Ta -0.01 -2.42 -4.13; Ta 2.31 -3.34 -2.76; Ta -2.32 -3.34 -2.76; Ta -0.01 -2.78 4.10; Ta 4.66 1.01 1.42; Ta -4.68 -1.31 -1.33; Ta -0.01 2.96 4.10; Ta 4.67 1.52 -1.34; Ta 2.31 -3.72 2.74; Ta -2.32 -3.72 2.74; Ta -4.68 -1.82 1.43; Ta -0.01 3.34 -4.05; Ta 2.34 1.03 5.47; Ta -2.36 1.03 5.47; Ta 2.32 1.44 -5.41; Ta -2.35 1.44 -5.41; Ta 2.33 -1.42 -5.42; Ta -2.35 -1.42 -5.43; Ta 2.33 -1.83 5.45; Ta -2.35 -1.83 5.45; Ta 4.67 0.46 -4.07; Ta 4.66 0.07 4.10; Ta 4.66 3.88 1.42; Ta -4.68 -4.12 -1.35; Ta -4.68 -2.39 -4.07; Ta -0.01 -0.45 -6.77; Ta -4.68 -2.77 4.09; Ta -0.01 -0.88 6.81; Ta 4.66 2.94 4.11; Ta 4.67 3.30 -4.08; Ta -0.01 1.98 6.81; Ta 2.33 3.90 5.45; Ta -2.36 3.90 5.45; Ta -0.01 2.40 -6.76; Ta 2.34 -4.29 -5.42; Ta -2.35 -4.29 -5.42; Ta -0.01 -3.33 -6.77; Ta -0.01 -3.75 6.80; Ta -4.69 -0.47 -6.77; Ta -4.69 -0.89 6.80; Ta 2.32 0.50 -8.11; Ta -2.35 0.50 -8.11; Ta 2.33 0.07 8.15; Ta 4.66 1.97 6.81; Ta -2.36 0.07 8.15; Ta 4.66 2.39 -6.76; Ta 2.32 -2.36 -8.12; Ta -2.35 -2.36 -8.12; Ta -4.69 -3.33 -6.77; Ta 2.32 -2.79 8.14; Ta -2.36 -2.79 8.14; Ta 2.32 2.93 8.15; Ta -2.36 2.93 8.15; Ta -4.69 -3.75 6.78; Ta 2.32 3.36 -8.11; Ta -2.35 3.36 -8.11; Ta -0.02 1.01 9.46; Ta -0.02 -1.39 -9.46; Ta -0.02 1.47 -9.46; Ta -0.02 -1.85 9.45; Ta -0.02 3.87 9.45; Ta -0.02 -4.25 -9.46; Ta 4.66 1.01 9.46; Ta 4.66 1.47 -9.46; Ta -4.69 -1.39 -9.46; Ta -4.69 -1.85 9.46; Ta 2.32 -0.44 -10.77; Ta -2.35 -0.44 -10.77; Ta 2.32 -1.01 10.85; Ta -2.35 -1.01 10.85; Ta 4.66 3.87 9.46; Ta 2.32 1.85 10.85; Ta -2.35 1.85 10.85; Ta 2.32 2.42 -10.76; Ta -2.35 2.42 -10.76; Ta -4.69 -4.25 -9.46; Ta 2.32 -3.30 -10.77; Ta -2.35 -3.30 -10.77; Ta 2.32 -3.87 10.85; Ta -2.35 -3.87 10.85; Ta -0.02 0.42 -12.16; Ta -0.02 -2.44 -12.16; Ta -0.02 3.28 -12.16; Ta 4.66 0.42 -12.16; Ta -4.69 -2.44 -12.16; Ta 4.66 3.28 -12.16"}, "run_times": ["relaxations with the learned potential PET-MAD, which propose the guest's sites, 2 runs (108 to 128 atoms): 65 to 111 s each on 16 vCPUs (AMD EPYC, Intel Xeon).", "r²SCAN relaxation, 4 runs (108 to 128 atoms): 339 to 681 s each on 8 vCPUs (AMD EPYC, AMD EPYC 9755, Intel Xeon).", "r²SCAN relaxation, in which at least one calculation stopped for want of memory, 9 runs: 207 to 483 s each on 8 vCPUs (AMD EPYC, Intel Xeon).", "r²SCAN relaxation, 9 runs (108 to 129 atoms): 646 to 2,220 s each on 16 vCPUs (AMD EPYC 9755, Intel Xeon, Intel Xeon 6975P-C).", "r²SCAN single point, with a search for lower electronic states, in the DFT code, 2 runs (108 to 128 atoms): 1,060 to 1,747 s each on 16 vCPUs (AMD EPYC).", "r²SCAN single point, with a search for lower electronic states, in the DFT code, 7 runs (108 to 129 atoms): 68 to 78 s each on one H100.", "PBEsol stresses of the perfect crystal, for its lattice, in the DFT code (1 atoms): 38 s on 16 vCPUs (Intel Xeon).", "PBEsol single point, with a search for lower electronic states, in the DFT code, 4 runs (108 to 129 atoms): 20 to 30 s each on one H100.", "RPBE stresses of the perfect crystal, for its lattice, in the DFT code (1 atoms): 9 s on 16 vCPUs (Intel Xeon).", "RPBE single point, with a search for lower electronic states, in the DFT code, 4 runs (108 to 129 atoms): 21 to 31 s each on one H100."]}